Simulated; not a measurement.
{"formula": "RbMnP2S7", "space_group": "C2", "property": "band gap", "method": {"name": "HSE06, without phonons or spin–orbit coupling", "program": "dft", "known_error": "In our tests on 44 magnetic insulators of 3d metals, HSE06 missed the measured gap, mostly an edge of absorption, by 0.7 eV on average, and was usually too wide."}, "notes": ["The least direct gap is taken within one spin.", "HSE06's band edges were sought on its k-mesh, at points where the ground state's bands lie at or near their edges, and where its own levels pointed to a narrower gap. So a place that symmetry doesn't fix is usually taken from those bands, and is only rough.", "HSE06 can hold up moments and open a false gap in a compound that is really a metal, as many with one d electron or a mixed valence are.", "Coordinates of k are in the reciprocal axes of the conventional cell.", "The remaining notes are on the crystal's structure and ground state.", "r²SCAN+rVV10 can give a metal moments that are too large, or that the real one lacks, and can choose the wrong order."], "caution": "The crystal's structure or ground state is in some doubt; see the notes after the results.", "values": {"band_gap_eV": 0.42, "gap_type": "indirect", "valence_top_at": "zone-boundary point k = (0, 0, 0.5)", "conduction_bottom_at": "near k = (0.93, 0, −0.26)", "least_direct_gap_eV": 0.89, "least_direct_gap_at": "zone-boundary point k = (0, 1, 0)"}, "structure": {"cell": {"a": 8.61, "b": 9.695, "c": 6.347, "beta": 97.43}, "sites": [["Rb", "2a", 0, 0, 0], ["Mn", "2b", 0, 0.3977, 0.5], ["P", "4c", 0.1994, 0.7474, 0.5776], ["S", "2b", 0, 0.8799, 0.5], ["S", "4c", 0.1413, 0.5812, 0.7363], ["S", "4c", 0.158, 0.3728, 0.2246], ["S", "4c", 0.1917, 0.2268, 0.6822]], "relaxed_in": "r²SCAN+rVV10", "starting_structure": "a guess, made by putting other elements into another crystal's structure, and relaxing or resizing it with learned potentials"}, "ground_state": {"method": "r²SCAN+rVV10", "program": "dft", "energy_above_hull_meV_per_atom": 0, "band_gap_eV": 0.0, "magnetic_order": "ferromagnetic"}, "notes_on_the_results": {"notes": ["Both edges belong to the majority spin.", "The remaining notes are on the crystal's structure and ground state.", "The ground state's bands, in r²SCAN+rVV10, touch or overlap only slightly, and that functional can close a real gap."]}, "run_times": {"this_property": ["HSE06 single point with band energies, 2 runs (11 atoms, 75 k-points, spin-polarised): 62 s (bands at 5 k-points) and 99 s (bands at 7 k-points) on 16 vCPUs (Intel Xeon).", "HSE06 single point with band energies (11 atoms, 75 k-points, bands at 7 k-points, spin-polarised): 33 s on 32 vCPUs (AMD EPYC).", "PBEsol+U single point, 2 runs (11 atoms, 12 k-points, spin-polarised): 5 to 8 s each on 4 vCPUs.", "PBEsol+U search for the lowest filling of the orbitals (11 atoms, 12 k-points, spin-polarised, light settings): 7 s on 4 vCPUs (Intel Xeon).", "Together these used 62 vCPU-minutes."]}}